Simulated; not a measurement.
{"formula": "Zr10Ge7", "space_group": "P-31m", "property": "plasma frequency and Fermi velocity", "method": {"name": "r²SCAN", "program": "The DFT code and BoltzTraP2 26.3.1", "known_error": "In our tests on 28 metals, its plasma frequencies missed the measured ones by 13% in the median and were mostly too high, most of all in the magnets Fe and FeSn, at 1.7 and 2.6 times the measured."}, "notes": ["BoltzTraP2 interpolated the bands from 1372 irreducible k-points. The sums over the Fermi surface are at 300 K, without spin–orbit coupling. The plasma frequency is Drude's, unscreened. All electrons are taken to have one mean free path λ, which isn't calculated. Correlations that make electrons heavier are left out."], "structure": {"cell": {"a": 8.195, "c": 5.718}, "sites": [["Zr", "2c", "1/3", "2/3", 0], ["Zr", "2d", "1/3", "2/3", 0.5], ["Zr", "6k", 0.2638, 0, 0.2598], ["Ge", "1a", 0, 0, 0], ["Ge", "6k", 0.3886, 0, 0.7521]], "relaxed_in": "r²SCAN", "starting_structure": "a guess, made by putting other elements into another crystal's structure, and relaxing or resizing it with learned potentials"}, "values": {"plasma_frequency_eV": 2.44, "rms_fermi_velocity_1e5_m_per_s": 3.14, "resistivity_times_mean_free_path_1e-16_ohm_m2": 27.8, "lowest_plasma_frequency_eV": 1.77, "highest_plasma_frequency_eV": 3.41, "resistivity_times_mean_free_path_along_best_axis_1e-16_ohm_m2": 15.6, "resistivity_times_mean_free_path_along_worst_axis_1e-16_ohm_m2": 45.4}, "ground_state": {"method": "r²SCAN", "program": "dft", "energy_above_hull_meV_per_atom": 19, "magnetic_order": "none"}, "notes_on_the_results": {"notes": ["The plasma frequency is 1.77 eV in the ab plane and 3.41 along c, with a root mean square of 2.44. On their own k-mesh, these sums have 0.45 states per eV and atom at the Fermi level.", "The resistivity times λ is 45.4 × 10⁻¹⁶ Ω m² in the ab plane and 15.6 along c, with a harmonic mean of 27.8."]}, "run_times": {"this_property": ["r²SCAN single point with band energies, 10 runs (17 atoms, 175 k-points): from 11 s (bands at 44 k-points) to 68 s (bands at 686 k-points) on 16 vCPUs (AMD EPYC), summing to 6.1 min.", "BoltzTraP2, band interpolation and Boltzmann transport, 5 runs (17 atoms, 8 bands): from 2 s (44 irreducible k-points) to 11 s (1,372 irreducible k-points) on 4 vCPUs (AMD EPYC), summing to 23 s.", "Together these used 1.7 vCPU-hours."]}}